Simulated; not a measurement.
{"material": "I4/mcm Ba₃SiO₅(110) on C2/c Y₂MoO₆(100)", "family": "junctions of semiconductors and insulators", "design": {"substrate": "Y2MoO6", "film": "Ba3SiO5", "fit": 1}, "method": "One abrupt interface between two stoichiometric slabs in vacuum, at 0 K, with the film strained to the substrate. Indices are on the axes of each space group's standard setting. Each crystal was relaxed beforehand in r²SCAN+rVV10 in VASP. The learned potential PET-MAD ranked its faces and endings, and with D3 chose the arrangement, and but for magnetic metals and some other magnets set the film's thinning and inner displacements and each slab's far face, which DFT holds as they are. r²SCAN+rVV10 in our DFT code (PAW, 480 eV, dipole correction) relaxed up to 6 Å on each side of the interface, and the same atoms of each slab alone, for up to three pairs of endings. The values are those of the pair with the highest work of separation less the cost of its two cuts, which is the potential's less what the bare slabs gain in DFT. Band edges are those of the unstrained bulk crystals in HSE06, plus any spin–orbit shift from r²SCAN in VASP, lined up by the atoms' potentials in each slab's middle, and followed to the interface along any field there.", "check_against_measurements": {"summary": "The valence offsets were compared with published measurements on 103 pairs, whatever face was measured, and the conduction offsets on 40, many of them derived from measured gaps. They were 0.91 and 0.93 eV off (root mean square). Half of the valence offsets were within 0.38 eV, but 19 missed by over 1 eV, and the worst by 3.9 eV. Sorted afterwards, those with a face that is said to be made neutral by a partly filled plane, or with a warning of a field, did no better than predicting no change, and those with a gap of over 6 eV were about 1.2 eV off. The work and the dipole are unchecked. About a fifth of the library was added after this comparison: most of its magnets, ordered alloys and semimetals, every crystal of over 24 atoms, and those with Pr, Nd or a noble gas.", "properties": {"valence offset": {"bar": "missed, with a mean error in a change of 0.92 eV, against a bar of 0.35 and 1.76 for predicting no change", "least_change_taken_as_resolved": "0.95 eV"}, "conduction offset": {"bar": "missed, with a mean error in a change of 0.70 eV, against a bar of 0.35 and 1.42 for predicting no change", "least_change_taken_as_resolved": "0.95 eV"}}}, "known_limit": "Our DFT code often warns that a k-mesh, which is shifted off Γ, lacks the crystal's symmetry. For 107 bulk crystals with that warning, the HSE06 gaps were within 0.1 eV of VASP's. Its effect on the slabs is untested.", "warnings": ["Only those faces of Y₂MoO₆ that have small cells were tried, so it may have one of lower energy.", "Nothing tests how far the two crystals would react in time, or whether this interface could be grown. Other faces, endings or oxygen contents can give very different values."], "caution": "Some of these results are doubtful; see the notes after them.", "substrate": {"formula": "Y2MoO6", "space_group": "C2/c", "lattice_lengths_A": [16.307, 10.98, 5.335], "face": "(100)", "cells_in_the_ending": 1, "outer_planes_before_relaxing": "O₄, Y₂Mo₂ at 1.1 Å, O₄ at 2.1 Å, O₄ at 2.5 Å", "on_the_relaxed_bare_face": "each element's outermost atom lies at a depth of 0.0 Å for O, 1.1 Å for Mo and 1.3 Å for Y", "hse06_gap_eV": 3.33, "r2scan_rvv10_gap_without_spin_orbit_coupling_eV": 2.3, "spin_orbit_coupling_included": true, "bare_ionisation_energy_eV": 6.96, "bare_electron_affinity_eV": 3.63}, "film": {"formula": "Ba3SiO5", "space_group": "I4/mcm", "lattice_lengths_A": [7.252, 7.252, 11.241], "face": "(110)", "cells_in_the_ending": 1, "outer_planes_before_relaxing": "Ba₂O₂, Ba at 0.7 Å, O₂ at 1.3 Å, Ba₂Si₂O₄ at 2.6 Å", "on_the_relaxed_bare_face": "each element's outermost atom lies at a depth of 0.0 Å for O, 0.1 Å for Ba and 2.4 Å for Si", "note": "The lattice lengths are the unstrained crystal's, and the bare levels the strained film's.", "hse06_gap_eV": 4.94, "r2scan_rvv10_gap_without_spin_orbit_coupling_eV": 3.93, "spin_orbit_coupling_included": true, "bare_ionisation_energy_eV": 4.68, "bare_electron_affinity_eV": -0.25}, "fit": "2 cells of Ba₃SiO₅(110) on 2 of Y₂MoO₆(100), with [1-10] along [001], in 117.2 Å² and 360 atoms; the film is strained by +4.0% and −2.3% in the plane and +0.0% along its normal", "values": {"valence_offset_eV": 0.75, "conduction_offset_eV": 2.36, "work_of_separation_J_per_m2": 1.34, "shortest_distance_across_A": 2.21, "interface_dipole_eV": -1.53, "alignment": "staggered (type II), with the lower conduction edge in Y₂MoO₆ and the higher valence edge in Ba₃SiO₅"}, "standard_errors": {}, "definitions": {"valence_offset_eV": "The film's valence edge less the substrate's.", "conduction_offset_eV": "The film's conduction edge less the substrate's.", "work_of_separation_J_per_m2": "The energy to part the interface into two relaxed slabs, with the film still strained.", "shortest_distance_across_A": "The shortest distance between an atom of the substrate and one of the film.", "interface_dipole_eV": "How far joining raises the film's levels against the substrate's, from where a common vacuum level puts them."}, "search": ["the learned potential PET-MAD, with D3's dispersion, relaxed 32 placings of 3 pairs of endings, and has a work of separation of 1.39 J/m² for this one", "Y₂MoO₆ ends, before relaxing and in one cell of its face, in O₄, Y₂Mo₂ at 1.1 Å, O₄ at 2.1 Å, O₄ at 2.5 Å", "Ba₃SiO₅ ends, before relaxing and in one cell of its face, in Ba₂O₂, Ba at 0.7 Å, O₂ at 1.3 Å, Ba₂Si₂O₄ at 2.6 Å"], "other_endings": ["in the same DFT with Ba₃SiO₅ ending in BaO, Ba at 0.7 Å, O₂ at 1.3 Å, Ba₂Si₂O₄ at 2.6 Å (the cut goes through a plane of Ba₂O₂, and leaves it partly filled, with BaO), which ranks 0.40 J/m² behind: valence offset +1.18 eV, conduction offset +2.79 eV, dipole −1.49 eV and work of separation 0.92 J/m², with a bare ionisation energy of 4.28 eV for Ba₃SiO₅ and O–Y nearest across (its joined cell's furthest atom, of O, moved 1.92 Å; less sure, for a rearranged joined cell)", "in the same DFT with Ba₃SiO₅ ending in Ba, O₂ at 0.6 Å, Ba₂Si₂O₄ at 1.9 Å, which ranks 0.47 J/m² behind: valence offset +1.35 eV, conduction offset +2.96 eV, dipole −1.25 eV and work of separation 0.88 J/m², with a bare ionisation energy of 4.36 eV for Ba₃SiO₅ and O–Y nearest across (its joined cell's furthest atom, of O, moved 1.82 Å; less sure, for a rearranged joined cell)"], "bonding": "shortest distance across 2.21 Å (O–Y, the film's atom first); contacts within 1.17 times their covalent radii and 0.7 Å of both atoms' shortest: O–Y 3.4 per nm² at 2.21–2.38 Å, Ba–O 10.2 per nm² at 2.59–3.12 Å", "structure": {"cell_A": [[10.67, 0.0, 0.0], [0.0, 10.98, 0.0], [0.0, 0.0, 57.6]], "symbols": "O O O O Y Y Mo Mo O O O O O O O O Y Y Y Y O O O O O O O O Mo Mo Y Y O O O O O O O O Y Y Mo Mo O O O O O O O O Y Y Y Y O O O O O O O O Mo Mo Y Y O O O O O O O O Y Y Mo Mo O O O O O O O O Y Y Y Y O O O O O O O O Mo Mo Y Y O O O O O O O O Y Y Mo Mo O O O O O O O O Y Y Y Y O O O O O O O O Mo Mo Y Y O O O O O O O O Y Y Mo Mo O O O O O O O O Y Y Y Y O O O O O O O O Mo Mo Y Y O O O O O O O O Y Y Mo Mo O O O O O O O O Y Y Y Y O O O O O O O O Mo Mo Y Y O O O O Ba O O Ba Ba Si Si O O O O O O Ba Ba Ba O O Ba O O Ba Ba Si Si O O O O O O Ba Ba Ba O O Ba O O Ba Ba Si Si O O O O O O Ba Ba Ba O O Ba O O Ba Ba Si Si O O O O O O Ba Ba Ba O O Ba O O Ba Ba Si Si O O O O O O Ba Ba Ba O O Ba O O Ba Ba Si Si O O O O O O Ba Ba Ba O O Ba O O Ba Ba Si Si O O O O O O Ba Ba Ba O O Ba O O Ba Ba Si Si O O O O O O Ba Ba Ba O O", "substrate_atoms": 216, "positions_from_the_learned_potential_A": [[0.94, 5.98, 6.6], [3.6, 5.01, 6.6], [2.69, 8.1, 6.7], [0.02, 2.88, 6.7], [4.08, 9.48, 7.89], [1.41, 1.5, 7.89], [1.72, 6.98, 7.71], [4.39, 4.0, 7.71], [0.35, 7.93, 8.51], [3.02, 3.05, 8.51], [0.26, 10.81, 8.71], [2.93, 0.17, 8.72], [2.49, 5.89, 8.98], [5.16, 5.09, 8.98], [3.06, 8.44, 9.34], [0.4, 2.54, 9.34], [4.23, 1.21, 10.29], [1.56, 9.77, 10.29], [4.27, 6.88, 10.24], [1.6, 4.1, 10.25], [2.84, 2.59, 11.39], [0.17, 8.39, 11.39], [3.38, 5.15, 11.52], [0.71, 5.83, 11.52], [0.27, 0.19, 11.67], [2.94, 10.79, 11.67], [0.08, 3.07, 11.91], [2.74, 7.91, 11.91], [4.01, 3.94, 12.67], [1.34, 7.04, 12.67], [1.73, 1.27, 12.89], [4.4, 9.71, 12.89], [2.78, 3.24, 13.83], [0.12, 7.74, 13.83], [4.83, 4.93, 13.93], [2.16, 6.05, 13.93], [3.52, 0.56, 14.38], [0.85, 10.42, 14.38], [0.23, 2.25, 14.47], [2.89, 8.73, 14.47], [1.28, 4.22, 15.41], [3.95, 6.76, 15.41], [4.33, 1.55, 15.63], [1.67, 9.43, 15.63], [2.94, 2.42, 16.39], [0.27, 8.56, 16.39], [2.73, 5.29, 16.6], [0.07, 5.69, 16.6], [4.98, 0.34, 16.79], [2.31, 10.64, 16.79], [0.18, 2.9, 16.89], [2.85, 8.08, 16.89], [1.45, 6.67, 18.02], [4.12, 4.31, 18.02], [1.45, 1.48, 18.02], [4.12, 9.5, 18.02], [0.05, 8.08, 19.15], [2.72, 2.9, 19.15], [0.59, 10.64, 19.26], [3.26, 0.34, 19.26], [2.83, 5.69, 19.44], [0.16, 5.29, 19.44], [2.63, 8.56, 19.66], [5.3, 2.42, 19.66], [1.23, 9.43, 20.41], [3.9, 1.55, 20.41], [4.28, 6.76, 20.64], [1.61, 4.22, 20.64], [0.0, 8.73, 21.57], [2.67, 2.25, 21.57], [2.04, 10.42, 21.67], [4.71, 0.56, 21.67], [0.74, 6.05, 22.12], [3.4, 4.93, 22.12], [2.78, 7.74, 22.22], [0.11, 3.24, 22.22], [3.83, 9.71, 23.15], [1.17, 1.27, 23.15], [1.55, 7.04, 23.38], [4.22, 3.94, 23.38], [0.17, 7.92, 24.16], [2.83, 3.07, 24.14], [5.29, 10.76, 24.41], [2.62, 0.19, 24.32], [2.18, 5.83, 24.53], [4.86, 5.15, 24.54], [2.77, 8.36, 24.67], [0.08, 2.6, 24.66], [3.97, 1.17, 25.74], [1.3, 9.76, 25.66], [4.01, 6.91, 25.81], [1.33, 4.02, 25.82], [2.55, 2.54, 26.9], [5.25, 8.38, 26.87], [3.08, 5.07, 27.04], [0.44, 5.86, 27.04], [0.09, 0.14, 27.05], [2.69, 10.73, 27.07], [5.22, 2.97, 27.43], [2.57, 7.89, 27.6], [3.77, 3.81, 28.17], [1.09, 7.07, 28.22], [1.55, 1.07, 28.43], [4.04, 9.64, 28.3], [2.9, 2.81, 29.39], [5.27, 7.93, 29.43], [4.63, 4.86, 29.27], [1.77, 6.0, 29.42], [6.27, 5.98, 6.6], [8.94, 5.01, 6.6], [8.02, 8.1, 6.7], [5.35, 2.88, 6.7], [9.41, 9.48, 7.89], [6.74, 1.5, 7.89], [7.06, 6.98, 7.71], [9.72, 4.0, 7.71], [5.69, 7.93, 8.51], [8.35, 3.05, 8.51], [5.59, 10.81, 8.71], [8.26, 0.17, 8.72], [7.83, 5.89, 8.98], [10.49, 5.09, 8.98], [8.4, 8.44, 9.34], [5.73, 2.54, 9.34], [9.56, 1.21, 10.29], [6.9, 9.77, 10.29], [9.6, 6.88, 10.24], [6.93, 4.1, 10.25], [8.17, 2.59, 11.39], [5.5, 8.39, 11.39], [8.71, 5.15, 11.52], [6.04, 5.83, 11.52], [5.61, 0.19, 11.67], [8.28, 10.79, 11.67], [5.41, 3.07, 11.91], [8.08, 7.91, 11.91], [9.35, 3.94, 12.67], [6.68, 7.04, 12.67], [7.06, 1.27, 12.89], [9.73, 9.71, 12.89], [8.12, 3.24, 13.83], [5.45, 7.74, 13.83], [10.16, 4.93, 13.93], [7.49, 6.05, 13.93], [8.85, 0.56, 14.38], [6.19, 10.42, 14.38], [5.56, 2.25, 14.47], [8.23, 8.73, 14.47], [6.62, 4.22, 15.41], [9.28, 6.76, 15.41], [9.67, 1.55, 15.63], [7.0, 9.43, 15.63], [8.27, 2.42, 16.39], [5.6, 8.56, 16.39], [8.07, 5.29, 16.6], [5.4, 5.69, 16.6], [10.31, 0.34, 16.79], [7.64, 10.64, 16.79], [5.52, 2.9, 16.89], [8.18, 8.08, 16.89], [6.78, 6.67, 18.02], [9.45, 4.31, 18.02], [6.78, 1.48, 18.02], [9.45, 9.5, 18.02], [5.38, 8.08, 19.15], [8.05, 2.9, 19.15], [5.92, 10.64, 19.26], [8.59, 0.34, 19.26], [8.17, 5.69, 19.44], [5.5, 5.29, 19.44], [7.96, 8.56, 19.66], [10.63, 2.42, 19.66], [6.56, 9.43, 20.41], [9.23, 1.55, 20.41], [9.62, 6.76, 20.64], [6.95, 4.22, 20.64], [5.34, 8.73, 21.57], [8.0, 2.25, 21.57], [7.38, 10.42, 21.67], [10.05, 0.56, 21.67], [6.07, 6.05, 22.12], [8.74, 4.93, 22.12], [8.11, 7.74, 22.22], [5.45, 3.24, 22.22], [9.17, 9.71, 23.15], [6.5, 1.27, 23.15], [6.89, 7.04, 23.38], [9.56, 3.94, 23.38], [5.51, 7.9, 24.14], [8.16, 3.07, 24.11], [10.62, 10.79, 24.3], [7.94, 0.19, 24.39], [7.54, 5.84, 24.54], [10.18, 5.14, 24.55], [8.09, 8.39, 24.7], [5.4, 2.59, 24.65], [9.37, 1.21, 25.71], [6.67, 9.77, 25.8], [9.32, 6.92, 25.81], [6.65, 4.1, 25.74], [7.92, 2.62, 26.76], [10.62, 8.35, 26.92], [8.45, 5.11, 27.03], [5.84, 5.9, 27.07], [5.33, 0.15, 27.34], [8.04, 10.88, 27.31], [10.52, 2.97, 27.56], [7.84, 8.08, 27.62], [9.12, 3.89, 28.2], [6.42, 7.13, 28.27], [6.83, 1.46, 28.1], [9.64, 9.77, 28.29], [8.06, 2.91, 29.38], [0.16, 8.08, 29.49], [9.89, 4.93, 29.34], [7.3, 6.19, 29.46], [6.82, 9.51, 51.0], [1.48, 7.78, 50.59], [1.5, 0.24, 50.59], [3.32, 9.5, 49.48], [10.32, 9.51, 49.48], [6.82, 6.82, 49.41], [6.82, 1.22, 49.4], [8.1, 0.16, 49.44], [0.2, 2.38, 49.46], [0.2, 5.65, 49.44], [8.11, 7.88, 49.46], [1.49, 0.45, 48.02], [1.49, 7.59, 48.01], [6.82, 9.5, 47.45], [9.49, 6.76, 46.85], [9.49, 1.27, 46.85], [9.56, 9.5, 46.89], [4.08, 9.5, 46.88], [1.49, 9.51, 46.14], [6.83, 7.74, 45.55], [6.81, 0.29, 45.55], [8.78, 9.5, 44.23], [4.86, 9.51, 44.23], [6.82, 1.25, 44.23], [6.82, 6.78, 44.23], [8.15, 5.81, 44.23], [0.16, 7.71, 44.23], [0.15, 0.33, 44.23], [8.16, 2.21, 44.23], [6.81, 0.28, 42.91], [6.83, 7.75, 42.91], [1.49, 9.51, 42.36], [9.49, 1.27, 41.67], [9.49, 6.76, 41.67], [4.15, 9.5, 41.67], [9.49, 9.5, 41.67], [6.82, 9.51, 40.97], [1.5, 7.74, 40.42], [1.48, 0.29, 40.43], [3.44, 9.5, 39.1], [10.2, 9.51, 39.1], [6.82, 6.74, 39.1], [6.82, 1.29, 39.1], [8.15, 0.32, 39.1], [0.16, 2.22, 39.1], [0.15, 5.82, 39.1], [8.16, 7.7, 39.1], [1.48, 0.28, 37.79], [1.49, 7.75, 37.79], [6.82, 9.51, 37.24], [9.54, 6.75, 36.66], [9.49, 1.28, 36.51], [9.42, 9.46, 36.5], [4.14, 9.5, 36.46], [1.49, 9.47, 35.76], [6.68, 7.95, 35.17], [6.71, 0.05, 35.08], [8.72, 9.48, 34.0], [4.87, 9.45, 33.86], [1.46, 6.9, 33.84], [6.95, 6.74, 34.09], [8.29, 5.92, 34.56], [0.22, 7.98, 33.68], [0.08, 0.24, 34.02], [8.12, 2.12, 34.25], [6.72, 0.66, 32.47], [7.23, 7.39, 32.62], [1.26, 9.85, 31.5], [9.32, 1.75, 31.65], [9.65, 6.45, 31.45], [2.95, 10.73, 29.9], [10.53, 0.12, 29.83], [1.48, 4.02, 51.0], [6.82, 2.29, 50.59], [6.83, 5.73, 50.59], [8.66, 4.01, 49.48], [4.98, 4.02, 49.48], [1.49, 1.33, 49.41], [1.48, 6.71, 49.4], [2.77, 5.65, 49.44], [5.54, 7.88, 49.46], [5.53, 0.16, 49.44], [2.77, 2.39, 49.46], [6.82, 5.94, 48.02], [6.82, 2.1, 48.01], [1.49, 4.01, 47.45], [4.16, 1.27, 46.85], [4.15, 6.76, 46.85], [4.23, 4.01, 46.89], [9.42, 4.01, 46.88], [6.82, 4.02, 46.14], [1.5, 2.25, 45.55], [1.48, 5.78, 45.55], [3.44, 4.01, 44.23], [10.2, 4.02, 44.23], [1.49, 6.74, 44.23], [1.48, 1.29, 44.23], [2.81, 0.32, 44.23], [5.49, 2.22, 44.23], [5.48, 5.82, 44.23], [2.82, 7.7, 44.23], [1.48, 5.77, 42.91], [1.49, 2.26, 42.91], [6.82, 4.02, 42.36], [4.15, 6.76, 41.67], [4.15, 1.27, 41.67], [9.49, 4.01, 41.67], [4.15, 4.01, 41.67], [1.49, 4.01, 40.97], [6.83, 2.25, 40.42], [6.81, 5.78, 40.43], [8.78, 4.01, 39.1], [4.86, 4.02, 39.1], [1.49, 1.25, 39.1], [1.48, 6.78, 39.1], [2.81, 5.81, 39.1], [5.49, 7.71, 39.1], [5.48, 0.33, 39.1], [2.82, 2.21, 39.1], [6.81, 5.77, 37.79], [6.83, 2.26, 37.79], [1.49, 4.02, 37.24], [4.15, 1.25, 36.49], [4.23, 6.78, 36.51], [4.1, 4.07, 36.63], [9.59, 3.94, 36.66], [6.85, 3.99, 35.79], [1.55, 2.2, 35.2], [1.38, 6.05, 35.25], [3.41, 4.13, 34.12], [10.25, 4.08, 34.1], [6.74, 1.28, 33.98], [1.43, 1.18, 33.91], [2.74, 0.18, 33.84], [5.39, 2.18, 34.26], [5.64, 5.76, 34.1], [2.88, 7.72, 33.76], [1.37, 5.82, 32.62], [1.34, 2.02, 32.52], [6.66, 4.61, 31.48], [3.57, 6.27, 31.23], [3.91, 1.64, 31.66], [9.04, 4.13, 32.0], [4.3, 4.03, 31.89]], "relaxed_positions_A": [[0.94, 5.98, 6.6], [3.6, 5.01, 6.6], [2.69, 8.1, 6.7], [0.02, 2.88, 6.7], [4.08, 9.48, 7.89], [1.41, 1.5, 7.89], [1.72, 6.98, 7.71], [4.39, 4.0, 7.71], [0.35, 7.93, 8.51], [3.02, 3.05, 8.51], [0.26, 10.81, 8.71], [2.93, 0.17, 8.72], [2.49, 5.89, 8.98], [5.16, 5.09, 8.98], [3.06, 8.44, 9.34], [0.4, 2.54, 9.34], [4.23, 1.21, 10.29], [1.56, 9.77, 10.29], [4.27, 6.88, 10.24], [1.6, 4.1, 10.25], [2.84, 2.59, 11.39], [0.17, 8.39, 11.39], [3.38, 5.15, 11.52], [0.71, 5.83, 11.52], [0.27, 0.19, 11.67], [2.94, 10.79, 11.67], [0.08, 3.07, 11.91], [2.74, 7.91, 11.91], [4.01, 3.94, 12.67], [1.34, 7.04, 12.67], [1.73, 1.27, 12.89], [4.4, 9.71, 12.89], [2.78, 3.24, 13.83], [0.12, 7.74, 13.83], [4.83, 4.93, 13.93], [2.16, 6.05, 13.93], [3.52, 0.56, 14.38], [0.85, 10.42, 14.38], [0.23, 2.25, 14.47], [2.89, 8.73, 14.47], [1.28, 4.22, 15.41], [3.95, 6.76, 15.41], [4.33, 1.55, 15.63], [1.67, 9.43, 15.63], [2.94, 2.42, 16.39], [0.27, 8.56, 16.39], [2.73, 5.29, 16.6], [0.07, 5.69, 16.6], [4.98, 0.34, 16.79], [2.31, 10.64, 16.79], [0.18, 2.9, 16.89], [2.85, 8.08, 16.89], [1.45, 6.67, 18.02], [4.12, 4.31, 18.02], [1.45, 1.48, 18.02], [4.12, 9.5, 18.02], [0.05, 8.08, 19.15], [2.72, 2.9, 19.15], [0.59, 10.64, 19.26], [3.26, 0.34, 19.26], [2.83, 5.69, 19.44], [0.16, 5.29, 19.44], [2.63, 8.56, 19.66], [5.3, 2.42, 19.66], [1.23, 9.43, 20.41], [3.9, 1.55, 20.41], [4.28, 6.76, 20.64], [1.61, 4.22, 20.64], [0.0, 8.73, 21.57], [2.67, 2.25, 21.57], [2.04, 10.42, 21.67], [4.71, 0.56, 21.67], [0.74, 6.05, 22.12], [3.4, 4.93, 22.12], [2.78, 7.74, 22.22], [0.11, 3.24, 22.22], [3.83, 9.71, 23.15], [1.17, 1.27, 23.15], [1.55, 7.04, 23.38], [4.22, 3.94, 23.38], [0.17, 7.93, 24.15], [2.83, 3.07, 24.13], [5.29, 10.77, 24.39], [2.62, 0.19, 24.31], [2.17, 5.82, 24.52], [4.86, 5.16, 24.52], [2.76, 8.35, 24.65], [0.07, 2.6, 24.65], [3.97, 1.17, 25.75], [1.31, 9.75, 25.66], [4.0, 6.91, 25.82], [1.32, 4.01, 25.83], [2.55, 2.53, 26.89], [5.25, 8.38, 26.84], [3.08, 5.06, 27.0], [0.43, 5.87, 27.01], [0.11, 0.14, 27.05], [2.7, 10.73, 27.05], [5.23, 2.97, 27.43], [2.57, 7.9, 27.58], [3.77, 3.81, 28.16], [1.1, 7.06, 28.21], [1.57, 1.06, 28.45], [4.05, 9.64, 28.29], [2.92, 2.81, 29.38], [5.27, 7.94, 29.39], [4.63, 4.89, 29.23], [1.8, 5.98, 29.38], [6.27, 5.98, 6.6], [8.94, 5.01, 6.6], [8.02, 8.1, 6.7], [5.35, 2.88, 6.7], [9.41, 9.48, 7.89], [6.74, 1.5, 7.89], [7.06, 6.98, 7.71], [9.72, 4.0, 7.71], [5.69, 7.93, 8.51], [8.35, 3.05, 8.51], [5.59, 10.81, 8.71], [8.26, 0.17, 8.72], [7.83, 5.89, 8.98], [10.49, 5.09, 8.98], [8.4, 8.44, 9.34], [5.73, 2.54, 9.34], [9.56, 1.21, 10.29], [6.9, 9.77, 10.29], [9.6, 6.88, 10.24], [6.93, 4.1, 10.25], [8.17, 2.59, 11.39], [5.5, 8.39, 11.39], [8.71, 5.15, 11.52], [6.04, 5.83, 11.52], [5.61, 0.19, 11.67], [8.28, 10.79, 11.67], [5.41, 3.07, 11.91], [8.08, 7.91, 11.91], [9.35, 3.94, 12.67], [6.68, 7.04, 12.67], [7.06, 1.27, 12.89], [9.73, 9.71, 12.89], [8.12, 3.24, 13.83], [5.45, 7.74, 13.83], [10.16, 4.93, 13.93], [7.49, 6.05, 13.93], [8.85, 0.56, 14.38], [6.19, 10.42, 14.38], [5.56, 2.25, 14.47], [8.23, 8.73, 14.47], [6.62, 4.22, 15.41], [9.28, 6.76, 15.41], [9.67, 1.55, 15.63], [7.0, 9.43, 15.63], [8.27, 2.42, 16.39], [5.6, 8.56, 16.39], [8.07, 5.29, 16.6], [5.4, 5.69, 16.6], [10.31, 0.34, 16.79], [7.64, 10.64, 16.79], [5.52, 2.9, 16.89], [8.18, 8.08, 16.89], [6.78, 6.67, 18.02], [9.45, 4.31, 18.02], [6.78, 1.48, 18.02], [9.45, 9.5, 18.02], [5.38, 8.08, 19.15], [8.05, 2.9, 19.15], [5.92, 10.64, 19.26], [8.59, 0.34, 19.26], [8.17, 5.69, 19.44], [5.5, 5.29, 19.44], [7.96, 8.56, 19.66], [10.63, 2.42, 19.66], [6.56, 9.43, 20.41], [9.23, 1.55, 20.41], [9.62, 6.76, 20.64], [6.95, 4.22, 20.64], [5.34, 8.73, 21.57], [8.0, 2.25, 21.57], [7.38, 10.42, 21.67], [10.05, 0.56, 21.67], [6.07, 6.05, 22.12], [8.74, 4.93, 22.12], [8.11, 7.74, 22.22], [5.45, 3.24, 22.22], [9.17, 9.71, 23.15], [6.5, 1.27, 23.15], [6.89, 7.04, 23.38], [9.56, 3.94, 23.38], [5.51, 7.91, 24.12], [8.15, 3.07, 24.1], [10.62, 10.79, 24.3], [7.95, 0.19, 24.38], [7.54, 5.84, 24.52], [10.18, 5.15, 24.54], [8.08, 8.39, 24.68], [5.4, 2.6, 24.64], [9.37, 1.21, 25.72], [6.68, 9.77, 25.81], [9.32, 6.93, 25.82], [6.64, 4.09, 25.75], [7.9, 2.61, 26.76], [10.61, 8.36, 26.9], [8.44, 5.11, 27.01], [5.83, 5.89, 27.03], [5.35, 0.15, 27.31], [8.06, 10.88, 27.31], [10.51, 2.97, 27.54], [7.84, 8.07, 27.6], [9.11, 3.9, 28.19], [6.42, 7.11, 28.25], [6.83, 1.45, 28.12], [9.65, 9.77, 28.3], [8.05, 2.93, 29.37], [0.17, 8.06, 29.46], [9.87, 4.96, 29.31], [7.29, 6.17, 29.44], [6.83, 9.53, 50.97], [1.49, 7.8, 50.57], [1.51, 0.26, 50.57], [3.34, 9.52, 49.45], [10.33, 9.53, 49.45], [6.84, 6.84, 49.39], [6.83, 1.24, 49.38], [8.12, 0.18, 49.42], [0.21, 2.4, 49.43], [0.21, 5.67, 49.41], [8.12, 7.9, 49.43], [1.5, 0.47, 47.99], [1.5, 7.61, 47.99], [6.84, 9.52, 47.42], [9.5, 6.78, 46.83], [9.5, 1.29, 46.82], [9.57, 9.52, 46.86], [4.09, 9.52, 46.86], [1.5, 9.53, 46.12], [6.84, 7.76, 45.52], [6.82, 0.31, 45.52], [8.79, 9.52, 44.2], [4.87, 9.53, 44.2], [6.83, 1.27, 44.2], [6.83, 6.8, 44.2], [8.16, 5.83, 44.2], [0.17, 7.73, 44.2], [0.16, 0.35, 44.2], [8.17, 2.23, 44.2], [6.83, 0.3, 42.88], [6.84, 7.77, 42.88], [1.5, 9.52, 42.33], [9.5, 1.29, 41.64], [9.5, 6.78, 41.64], [4.17, 9.52, 41.64], [9.5, 9.52, 41.64], [6.83, 9.52, 40.94], [1.51, 7.76, 40.4], [1.49, 0.31, 40.4], [3.46, 9.52, 39.08], [10.21, 9.53, 39.08], [6.83, 6.76, 39.08], [6.83, 1.31, 39.08], [8.16, 0.34, 39.07], [0.17, 2.24, 39.07], [0.16, 5.84, 39.08], [8.17, 7.72, 39.08], [1.49, 0.3, 37.76], [1.51, 7.77, 37.76], [6.83, 9.52, 37.21], [9.54, 6.77, 36.65], [9.51, 1.29, 36.51], [9.44, 9.48, 36.45], [4.15, 9.5, 36.41], [1.5, 9.48, 35.75], [6.72, 7.97, 35.14], [6.71, 0.07, 35.05], [8.73, 9.51, 33.98], [4.88, 9.46, 33.87], [1.45, 6.93, 33.78], [6.97, 6.77, 34.05], [8.3, 5.92, 34.49], [0.22, 8.0, 33.6], [0.1, 0.26, 33.97], [8.14, 2.14, 34.22], [6.73, 0.68, 32.42], [7.24, 7.42, 32.58], [1.3, 9.86, 31.57], [9.35, 1.76, 31.64], [9.66, 6.48, 31.45], [2.98, 10.74, 29.88], [10.56, 0.1, 29.83], [1.5, 4.04, 50.97], [6.83, 2.31, 50.57], [6.84, 5.75, 50.57], [8.67, 4.03, 49.45], [4.99, 4.04, 49.45], [1.5, 1.35, 49.39], [1.5, 6.73, 49.38], [2.78, 5.67, 49.42], [5.55, 7.89, 49.43], [5.55, 0.17, 49.41], [2.79, 2.41, 49.43], [6.83, 5.96, 47.99], [6.83, 2.12, 47.99], [1.5, 4.03, 47.42], [4.17, 1.29, 46.83], [4.16, 6.78, 46.82], [4.24, 4.03, 46.86], [9.43, 4.03, 46.86], [6.83, 4.04, 46.12], [1.51, 2.27, 45.52], [1.49, 5.8, 45.52], [3.46, 4.03, 44.2], [10.21, 4.04, 44.2], [1.5, 6.76, 44.2], [1.5, 1.31, 44.2], [2.83, 0.34, 44.2], [5.5, 2.24, 44.2], [5.49, 5.84, 44.2], [2.84, 7.72, 44.2], [1.49, 5.79, 42.88], [1.51, 2.28, 42.88], [6.83, 4.03, 42.33], [4.16, 6.78, 41.64], [4.17, 1.29, 41.64], [9.5, 4.03, 41.64], [4.16, 4.03, 41.64], [1.5, 4.03, 40.94], [6.84, 2.27, 40.4], [6.82, 5.8, 40.4], [8.79, 4.03, 39.08], [4.87, 4.04, 39.08], [1.5, 1.27, 39.08], [1.5, 6.8, 39.08], [2.83, 5.83, 39.07], [5.5, 7.73, 39.07], [5.49, 0.35, 39.08], [2.84, 2.23, 39.08], [6.83, 5.79, 37.76], [6.84, 2.28, 37.76], [1.5, 4.03, 37.21], [4.17, 1.27, 36.48], [4.25, 6.8, 36.54], [4.11, 4.09, 36.58], [9.61, 3.97, 36.61], [6.86, 4.01, 35.77], [1.56, 2.21, 35.16], [1.39, 6.11, 35.2], [3.41, 4.15, 34.1], [10.27, 4.1, 34.08], [6.75, 1.31, 33.94], [1.45, 1.2, 33.87], [2.76, 0.19, 33.8], [5.41, 2.22, 34.21], [5.64, 5.8, 34.06], [2.87, 7.77, 33.65], [1.36, 5.83, 32.58], [1.38, 2.04, 32.48], [6.68, 4.64, 31.54], [3.59, 6.28, 31.23], [3.97, 1.64, 31.64], [9.07, 4.14, 31.95], [4.31, 4.04, 31.84]], "largest_force_eV_per_A": 0.066}, "notes_on_the_results": {"warnings": ["The joined cell has rearranged, moving an atom of O in Ba₃SiO₅ by 2.4 Å, and another search could end elsewhere.", "The crystals have begun to react or mix, and the values include that. These atoms have lost at least half of their shortest bonds to their own crystal, and are bonded to the other: 2 O of Ba₃SiO₅ (from Ba to Y)."]}, "run_times": ["structure search with the learned potential PET-MAD and D3 (360 atoms): 1,477 s on 16 vCPUs (AMD EPYC).", "r²SCAN+rVV10 potentials and edges of a bulk crystal in our DFT code, 2 runs (18 to 36 atoms): 9 to 29 s each on 16 vCPUs (AMD EPYC, Intel Xeon).", "HSE06 band edges of a bulk crystal in our DFT code (36 atoms): 14 s on 60 vCPUs (AMD EPYC).", "HSE06 band edges of a bulk crystal in our DFT code (18 atoms): 22 s on 16 vCPUs (Intel Xeon).", "r²SCAN+rVV10 relaxation of a slab in our DFT code, 8 runs (144 to 360 atoms): 111 to 3,896 s each on 16 vCPUs (AMD EPYC, Intel Xeon).", "r²SCAN+rVV10 single point of a slab in our DFT code, 7 runs (144 to 360 atoms): 50 to 788 s each on 16 vCPUs (AMD EPYC, Intel Xeon)."]}